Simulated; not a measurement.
{"title": "Diffusion of Rh through Ta₂N, as an interstitial", "series": ["Guests in Ta₂N, between the sites", "Rh in conducting nitrides, between the sites"], "method": "Plane-wave PAW DFT in our DFT code, in a neutral periodic cell of the ideal crystal, of fixed size, at 0 K, with no zero-point energy or spin–orbit coupling. The learned potential PET-OMat-S 1.0 proposed starting structures, and gives none of the values. r²SCAN relaxed them with quicker settings: a 2×2×2 k-mesh, a smearing of 0.2 eV, coarser grids, larger cores for a host's late metals, and plane waves that fade out around 390 eV. r²SCAN's energies are single points at those structures, on a 6×6×6 mesh (interpolated from a coarser one) with that cutoff at 510 eV and a search for lower electronic and magnetic states, and are extrapolated from a smearing of 0.1 eV to none. PBEsol, RPBE and optB86b-vdW gave single points on the coarse mesh, with spin only where r²SCAN has moments and with those structures stretched to each one's own lattice, and take r²SCAN's correction for the mesh. Tantalum has 13 valence electrons.", "search": "The potential found 14 forms and tried 52 paths between them. r²SCAN then made 18 relaxations, screened the saddles that could matter by single points, and made 11 climbing-image elastic bands, from bent starts. No saddle's vibrations were calculated. The search lets the guest push out a host atom that stays near, but adds no other defect to the ideal crystal. This is diffusion through the perfect lattice, while in a real film grain boundaries are often much faster.", "definitions": "The migration barrier is the highest saddle of the lowest path found on which the guest can travel without end, over the defect's lowest form. The highest saddle over the guest's own element is the solution energy plus the barrier. The guest comes from face-centred cubic Rh. A relaxation volume is by how much the defect would swell the crystal at a fixed shape (which the bulk modulus also assumes), and directions are on the conventional cell's three axes.", "known_errors": "Interstitials' barriers in compounds haven't been checked against measurements. In tests, a final mesh 1.6 times as dense moved 9 barriers by 0.01 eV on average (0.4% of their size, and 0.03 eV at most), and 21 vacancies' formation energies by 0.03 eV on average (1.4% of their size, and 0.13 eV at most). Cells of twice the size moved 14 barriers by 0.09 eV on average (3.0% of their size, and 0.39 eV at most), and 12 vacancies' formation energies by 0.07 eV on average (2.3% of their size, and 0.29 eV at most). VASP in our DFT code's place moved 7 barriers by 0.01 eV on average (0.3% of their size, and 0.02 eV at most), and 4 vacancies' formation energies by 0.01 eV on average (0.3% of their size, and 0.02 eV at most). The search can miss a lower path or form. Of 53 routes that a test searched again, twice as hard and with other potentials, 4 ended with a saddle or a resting form over 0.1 eV lower, and 2 with one that much higher, by up to 23% of the barrier. ", "doubts": ["Some of these results are doubtful; see the notes after them."], "host": {"name": "Ta₂N", "structure": "ε-Fe₂N type, a hexagonal metal with half its octahedral holes filled", "space_group": "P-31m (162)", "r²SCAN lattice constants, Å": [5.29, 5.29, 4.931], "r²SCAN bulk modulus, GPa": 298, "supercell": "108 sites, at least 11.67 Å from their images", "formation energy, eV per atom": {"r²SCAN": -1.03, "PBEsol": -1.06, "RPBE": -0.78, "optB86b-vdW": -1.03}, "r²SCAN mean Bader charges, e": {"Ta": 0.93, "N": -1.86}, "r²SCAN chemical potentials, in eV from the pure elements'": {"Ta-rich": {"Ta": 0.0, "N": -3.09}, "N-rich": {"Ta": -1.54, "N": 0.0}}}, "values": {"migration barrier, eV": {"r²SCAN": 1.36, "PBEsol": 1.24, "RPBE": 1.25, "optB86b-vdW": 1.26}, "solution energy, eV": {"r²SCAN": 5.53, "PBEsol": 5.67, "RPBE": 5.41, "optB86b-vdW": 5.39}, "highest saddle over the guest's own element, eV": {"r²SCAN": 6.89, "PBEsol": 6.9, "RPBE": 6.66, "optB86b-vdW": 6.65}, "directions": "That barrier is for travel within the (0 0 1) plane or any equivalent.", "migration barrier in all three dimensions, eV": {"r²SCAN": 2.38, "PBEsol": 2.36, "RPBE": 2.23, "optB86b-vdW": 2.4}, "agreement": "r²SCAN, PBEsol, RPBE and optB86b-vdW put the migration barrier from 1.24 to 1.36 eV, a spread of 9% of r²SCAN's value."}, "rates": {"about": "Each is log₁₀ of a rate in s⁻¹, as ν exp(−E/kT) with that functional's energy. ν is 4 THz, the frequency in a sine-shaped well of the limiting hop's r²SCAN height, length and mass. That leaves out the entropy and the number of equivalent hops, which can add two or more decades, and an error of 0.1 eV is 0.75 decades at 400 °C.", "one interstitial's passages over the highest saddle": {"100 °C": {"r²SCAN": -5.8, "PBEsol": -4.1, "RPBE": -4.3, "optB86b-vdW": -4.4}, "400 °C": {"r²SCAN": 2.4, "PBEsol": 3.3, "RPBE": 3.2, "optB86b-vdW": 3.2}, "800 °C": {"r²SCAN": 6.2, "PBEsol": 6.8, "RPBE": 6.7, "optB86b-vdW": 6.7}}}, "the lowest form, in r²SCAN": {"form": "The guest lies off the sites, 2.16 Å from the nearest.", "guest's nearest atoms' distances, Å": {"Ta": [2.41, 2.41, 2.41, 2.41, 2.41, 2.41], "N": [2.6, 2.61, 3.05, 3.05, 3.05, 3.06, 3.06, 3.06]}, "guest's Bader charge, e": -1.24, "guest's Bader volume, Å³": 15.6, "guest's moment, μB": 0.0, "relaxation volume, Å³": 16.2, "atoms around the guest (x y z from it, Å)": "Ta 0.97 -1.67 1.44; Ta -1.93 0.00 1.44; Ta 0.97 1.68 1.44; Ta -0.97 -1.67 -1.44; Ta 1.93 0.00 -1.44; Ta -0.96 1.67 -1.44; N 0.00 0.00 2.60; N 0.00 0.00 -2.61; N 0.00 -3.05 0.00; N -2.65 -1.53 0.00; N 2.65 -1.53 -0.01; N -2.65 1.53 -0.01; N 2.65 1.53 0.00; N 0.00 3.06 -0.01"}, "the highest saddle, in r²SCAN": {"on a hop in which": "the guest moves 1.56 Å", "guest's nearest atoms' distances, Å": {"Ta": [2.22, 2.22, 2.66, 2.66, 2.67, 2.67], "N": [2.75, 2.75]}, "guest's Bader charge, e": -1.16, "guest's Bader volume, Å³": 16.4, "guest's moment, μB": 0.0, "relaxation volume, Å³": 17.2, "atoms around the guest (x y z from it, Å)": "Ta -0.70 1.22 -1.71; Ta 0.70 -1.21 1.72; Ta -0.39 -2.32 -1.25; Ta 2.20 -0.82 -1.25; Ta -2.20 0.83 1.26; Ta 0.39 2.32 1.26; N 1.37 -2.38 0.00; N -1.38 2.38 0.01; N 1.30 0.80 -2.55; N -1.34 -0.72 -2.55; N -1.30 -0.79 2.56; N 1.34 0.73 2.56; Ta 2.14 2.26 -1.23; Ta -3.02 -0.73 -1.23; Ta 3.02 0.73 1.25; Ta -2.14 -2.25 1.25"}, "path": {"about": "Energies here are r²SCAN's with the quicker settings, over form A, which is the lowest with the final ones. These hops can be repeated without end, and each round advances the guest by 2.65 Å along [1 1 0] on average.", "forms": {"A": {"energy, eV": 0.0, "form": "The guest lies off the sites, 2.16 Å from the nearest."}, "B": {"energy, eV": 0.5, "form": "The guest lies off the sites, 1.66 Å from the nearest."}}, "hops": [{"from": "B", "to": "B", "in which": "the guest moves 1.56 Å", "top, eV": 1.32}, {"from": "B", "to": "B", "in which": "the guest moves 1.3 Å", "top, eV": 0.81}]}, "notes_on_the_results": {"doubts": ["With the quicker settings r²SCAN also found a structure 0.47 eV under the lowest interstitial, in which the defect has come apart or disordered the host. It isn't counted."]}, "run_times": ["r²SCAN relaxation of the perfect supercell, in our DFT code (108 atoms): 62 s on 16 vCPUs (AMD EPYC).", "r²SCAN single points at the full cutoff, on the fine mesh with a search for lower electronic states, and on the coarse mesh, in our DFT code (108 atoms): 356 s on 32 vCPUs (AMD EPYC).", "single points in PBEsol, RPBE, optB86b-vdW, in our DFT code (108 atoms): 112 s on 8 vCPUs (AMD EPYC).", "relaxations of a reference crystal or molecule in each functional, in our DFT code, 8 runs (1 to 9 atoms): 5 to 60 s each on 8 vCPUs (AMD EPYC).", "a search for forms and paths with the learned potential PET-OMat-S 1.0, which only proposes structures (109 atoms): 1,358 s on 8 vCPUs (AMD EPYC).", "a stretch of the search for the lowest path, which is many r²SCAN relaxations and elastic bands, in our DFT code (109 atoms): 380 s on one H100.", "r²SCAN single points at the full cutoff, on the fine mesh with a search for lower electronic states, and on the coarse mesh, in our DFT code, 3 runs (109 atoms): 37 to 54 s each on one H100.", "single points in PBEsol, RPBE, optB86b-vdW, in our DFT code (109 atoms): 22 s on one H100."]}